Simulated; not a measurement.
{"property": "how strain changes a point defect's energies", "host": "α-quartz", "formula": "SiO2", "defect": "Mg on a site of Si paired with an interstitial F", "symbol": "Mg_Si–F_i", "method": "Plane-wave PAW DFT, in a supercell of 144 sites with one k-point away from Γ, Gaussian smearing of 0.01 eV and no symmetry, at 0 K and without vibrations, dispersion or spin–orbit coupling. Each charge starts from its own lowest site, structure and spin, which a search of many sites, rebonded shapes and random moves had found in r²SCAN and HSE06, without strain and with an older build. HSE06 relaxed the atoms to 0.005 eV/Å without strain, and to 0.01 at each strain of the series. DD-r²SCAN and r²SCAN each moved the atoms again, without strain. Each method has its own lattice and elastic constants, and its cutoff's middle is 510 eV in HSE06, 570 eV in DD-r²SCAN and 570 eV in r²SCAN. DD-r²SCAN is a dielectric-dependent global hybrid on r²SCAN, whose 41.7% of exact exchange is the inverse of r²SCAN's optical permittivity. G₀W₀ gives only the slope of the host's gap, on r²SCAN's orbitals and lattice and among 4×4×2 k-points, and warned that its gap or screening isn't converged. Each relaxed cell was searched for lower electronic states, with an open shell's net spin held. A strained one starts from the unstrained structure and magnetic order, so another form may come lower under strain. Dipoles come from the stress less the perfect supercell's, averaged over the defect's own symmetry. Charged formation energies have Kumagai and Oba's correction, with r²SCAN's static permittivity and its slope in the strain. Their dipoles take the band edge's own slope, in place of the program's estimated offset.", "known_error": "Against measurements, and as a share of their mean size, HSE06 missed the volumes of 12 dopants in Si, Ge, GaAs and diamond by 20% on average, the pressure shifts of 16 levels in Si, Ge, GaAs and InP by 19%, and the traceless dipoles of 6 defects in Si and diamond by 26%, with every clear sign right. Most of those levels' shifts are largely the band's own. No other host was checked, and so no oxide or nitride.", "definitions": "Strain and stress are positive in tension. The conventional cell's a lies along x and its b in the plane of x and y, and tensors are listed as xx, yy, zz, yz, xz and xy. The elastic dipole is minus the formation energy's slope in the strain, with the atoms' chemical potentials fixed. The relaxation volume is that energy's slope in the pressure, where 1 Å³ is 6.24 meV/GPa. It's the crystal's change of volume at a fixed number of sites. An atom's listed neighbours are only its nearest, and may leave out bonds that are over about a tenth longer. A charged defect's values depend on where its electrons go, and have the Fermi level tied to the valence band's top unless they name the conduction band. Where a strain splits either edge, dipoles and slopes take its mean, while the series takes the highest valence state and the lowest conduction one. Under biaxial strain the crystal is a film on the named plane with a free face, and under uniaxial stress a bar along the named direction with free sides, both by linear elasticity. Slopes are for the printed orientation under each equivalent plane or direction. The series takes at each sign the one that lowers the energy most, as if the defect could turn. The values hold only for the printed form and its copies under the host's symmetry. Any form on an unlike site or along an unlike bond wasn't strained, though it can lie close in energy and have slopes of the other sign.", "notes": ["In this host relaxation volumes, and the slopes that follow from them, can depend on the supercell's size. In r²SCAN a larger supercell changed 5 of 14 tested states' relaxation volumes in this host by 12 to 26%.", "A charged state's volume from the pressure series' energies is rough in this host. A level that involves a strongly relaxed state can depend on the cell. ", "By the search it can also take the charge -3, -1, 0, +1 and +2, at which it wasn't strained.", "All the methods share a supercell and k-point that needn't have the host's symmetry. Where an unpaired electron has nearly equal orbitals to choose from, that can pick one or turn the dipole.", "At a biaxial strain of +2% in HSE06, the charge -2 may have changed its form, as an atom moved 0.70 Å."], "host_crystal": {"space_group": "P3_221", "a_b_c_Å": {"HSE06": [4.982, 4.982, 5.467], "DD-r²SCAN": [4.904, 4.904, 5.392], "r²SCAN": [4.919, 4.919, 5.416]}, "volume_per_atom_Å3": {"HSE06": 13.06, "DD-r²SCAN": 12.48, "r²SCAN": 12.61}, "bulk_modulus_GPa": {"HSE06": 32, "DD-r²SCAN": 36, "r²SCAN": 38}, "elastic_constants_in_HSE06_GPa": {"C11": 87, "C12": -3, "C13": 7, "C14": 20, "C24": -20, "C33": 94, "C44": 55, "C56": 20, "C66": 45}, "band_gap_eV": {"HSE06": 7.7, "DD-r²SCAN": 10.63, "r²SCAN": 6.61}, "gap_under_pressure_meV_per_GPa": {"HSE06": 105.0, "DD-r²SCAN": 129.0, "r²SCAN": 93.1, "G₀W₀": 77.2}, "dipole_to_add_per_unit_charge_for_the_conduction_band_in_HSE06_eV": [3.5, 3.5, 3.0, 0.0, 0.0, 0.0]}, "states": [{"charge": -2, "net_spin_μB": 1, "structure_in_HSE06": {"point_group_within_0.04_Å": "1", "in_words": "One Mg has 3 O at 1.89 to 1.90 Å, 1 F at 2.11 Å and 1 O at 2.22 Å, and lies 0.16 Å from a site of Si, which in the perfect crystal has 4 neighbours at a mean 1.61 Å. One F lies between the sites, with 1 Si at 1.76 Å, 1 O at 2.10 Å and 1 Mg at 2.11 Å. One O lies between the sites, with 1 Si at 1.67 Å and 1 Mg at 2.22 Å. A site of O, which in the perfect crystal has 2 neighbours at a mean 1.61 Å, is empty, with 1 Mg at 1.48 Å and 1 Si at 1.65 Å from its middle. The host's other largest moves are O by 0.40 Å, O by 0.40 Å, O by 0.38 Å and O by 0.32 Å. The largest moments, in μB, are 0.80 on O and 0.11 on F.", "nearest_atoms_Å": ["Mg -1.24 -0.10 -0.49", "O 0.29 0.93 0.74", "F 0.73 -0.83 -0.29", "Si 1.23 -0.32 1.31", "O -1.83 1.55 -1.19", "O -2.35 -0.69 0.92", "O -1.38 -1.38 -1.88", "O 1.45 0.56 2.75", "O 2.81 -0.47 0.86"]}, "Bader_charges_and_volumes_in_HSE06": "Mg +1.76 e and 4.9 Å³; F -0.84 e and 13.5 Å³; O -0.94 e and 16.0 Å³; the perfect host's O -1.68 e and 18.2 Å³; the perfect host's Si +3.35 e and 2.7 Å³", "elastic_dipole_eV": {"HSE06": [4.7, 4.7, 4.4, 2.3, 0.8, -2.5], "DD-r²SCAN": [4.8, 5.8, 4.8, 2.5, 0.7, -2.7], "r²SCAN": [5.0, 6.2, 4.6, 2.3, 0.8, -2.6]}, "relaxation_volume_Å3": {"HSE06": 23.1, "DD-r²SCAN": 23.0, "r²SCAN": 22.4}, "relaxation_volume_with_the_Fermi_level_at_the_conduction_band_Å3": {"HSE06": -10.5, "DD-r²SCAN": -18.3, "r²SCAN": -7.4}, "slopes_of_the_formation_energy": {"meV_per_%_of_biaxial_strain": {"(0 0 1)": {"HSE06": -87, "DD-r²SCAN": -99, "r²SCAN": -101}}, "meV_per_%_of_strain_under_uniaxial_stress": {"[1 0 0]": {"HSE06": -33, "DD-r²SCAN": -26, "r²SCAN": -27}, "[1 1 0]": {"HSE06": -21, "DD-r²SCAN": -21, "r²SCAN": -21}, "[0 1 0]": {"HSE06": -71, "DD-r²SCAN": -80, "r²SCAN": -78}}}}], "agreement_of_the_methods": "Each of the defect's volumes and slopes has 3 methods. Of the 6 that aren't close to zero, they agree on every sign, and their range is a median 12% of the largest size.", "series_in_HSE06": {"hydrostatic_pressure": {"volume_change_%": [-1.5, 0.0, 1.5], "pressure_GPa": [0.52, 0.0, -0.45], "band_gap_eV": [7.754, 7.702, 7.649], "charge_-2": {"change_in_formation_energy_meV": [72, 0, -71], "mean_distance_from_Mg_to_its_3_nearest_O_Å": [1.892, 1.893, 1.894], "mean_distance_from_F_to_its_1_nearest_Si_Å": [1.762, 1.761, 1.759]}}, "biaxial_strain_on_(0 0 1)": {"strain_%": [-2.0, -1.0, 0.0, 1.0, 2.0], "stress_GPa": [-1.82, -0.88, 0.0, 0.78, 1.53], "volume_change_per_unit_strain": 1.85, "band_gap_eV": [7.834, 7.768, 7.702, 7.633, 7.55], "rise_of_the_valence_top_beyond_its_mean_slope_meV": [-1, -1, 0, 4, 21], "charge_-2": {"change_in_formation_energy_meV": [190, 91, 0, -89, -227], "mean_distance_from_Mg_to_its_3_nearest_O_Å": [1.891, 1.892, 1.893, 1.894, 1.872], "mean_distance_from_F_to_its_1_nearest_Si_Å": [1.768, 1.765, 1.761, 1.755, 1.7]}}, "uniaxial_stress_along_[1 0 0]_unless_another_is_named": {"strain_%": [-1.0, 0.0, 1.0], "stress_GPa": [-0.8, 0.0, 0.8], "volume_change_per_unit_strain": 0.89, "band_gap_eV": [7.733, 7.702, 7.657], "rise_of_the_valence_top_beyond_its_mean_slope_meV": [0, 0, 13], "charge_-2": {"direction": ["[1 1 0]", null, "[0 1 0]"], "change_in_formation_energy_meV": [23, 0, -93], "mean_distance_from_Mg_to_its_3_nearest_O_Å": [1.894, 1.893, 1.894], "mean_distance_from_F_to_its_1_nearest_Si_Å": [1.76, 1.761, 1.757]}}}, "run_times": ["HSE06 relaxation and search for lower states of the perfect supercell, in the DFT code (144 atoms): 24 s on one H200.", "HSE06 relaxation and search for lower states, in the DFT code (145 atoms): 31 s on one H100.", "HSE06 relaxations and searches for lower states under strain of the perfect supercell, in the DFT code, 2 runs (144 atoms): 36 to 37 s each on one H100.", "HSE06 relaxations and searches for lower states under strain of the perfect supercell, in the DFT code, 2 runs (144 atoms): 38 to 68 s each on one H200.", "HSE06 relaxations and searches for lower states under strain, in the DFT code (145 atoms): 227 s on one H100.", "DD-r²SCAN relaxation and search for lower states of the perfect supercell, in the DFT code (144 atoms): 47 s on one H200.", "DD-r²SCAN relaxation and search for lower states, in the DFT code (145 atoms): 46 s on one H100.", "r²SCAN relaxation and search for lower states of the perfect supercell, in the DFT code (144 atoms): 97 s on 8 vCPUs (AMD EPYC).", "r²SCAN relaxation and search for lower states, in the DFT code (145 atoms): 222 s on 8 vCPUs (AMD EPYC 9755)."]}